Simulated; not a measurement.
{"property": "wetting of a surface by a metal: the energies of its first pseudomorphic layers", "metal": "Ir", "substrate": "Ta(100)", "series": ["Whole layers on Ta(100), by the metal", "Whole layers of Ir, by the substrate"], "slab": "The slab was cut from the bulk crystal, and its lowest 2 atoms are held. Its cell has 10 atoms.", "method": "Plane-wave PAW DFT, with a dipole correction, a 15×15 k-mesh and 0.15 eV of Gaussian smearing, from which the energies are extrapolated to none. r²SCAN+rVV10 (cutoff 570 eV) chose the structures. PBEsol (420 eV), rev-vdW-DF2 (420 eV) and RPBE (420 eV) relaxed those again wherever they give a value, with no wider search. Each of these has its own lattice constant. In the DFT code each final energy had a search for lower electronic states with collinear spins, which doesn't try every magnetic order. There is no spin–orbit, zero-point or thermal term, and no vibrations were calculated. The free atom is in each method's lowest state, which needn't be the real atom's.", "search": "Each layer has one atom in the face's smallest cell. It was relaxed from each deep hollow of the best stack so far. Each method then relaxed the best again from a shifted start with no symmetry, while the other places may be saddles. The buried layer began as the first, with its atom and the substrate's top one swapped. The face's smallest cell allows nothing with a longer period, such as a slightly denser or looser layer, a dislocation, a ripple, or an alloy or antiferromagnetic order within a layer, any of which could lie lower. The clean face is unreconstructed too, which favours wetting where the real one reconstructs.", "definitions": "A layer's energy is the best stack's with it less the best without it, for each atom, over the unstrained bulk metal. If the first is negative, a whole layer is lower than large islands on this bare surface, so the metal wets it in equilibrium. If it's positive, this pseudomorphic layer alone doesn't wet.", "known_errors": "This method missed our own mark against measurements. In r²SCAN+rVV10 the first layer's sign gave the observed growth in 29 of 35 pairs, and wrongly said 'wets' in 1 and 'does not wet' in 5, while guessing that metals alone are wetted gets 29. Most of the latter misses are cobalt's. Real growth needn't be in equilibrium, and no nitride or carbide was among those pairs. On twelve of their own faces, metals' layers, which should be zero, were within 0.04 eV of it (about 1% of their cohesive energies). The smallest cell can hold a layer that isn't stable. Growing a stack layer by layer can miss a lower one. ", "layers'_energies_over_the_bulk_metal_eV": {"layer 1": {"r²SCAN+rVV10": -1.33, "PBEsol": -1.19, "rev-vdW-DF2": -1.27, "RPBE": -1.36}, "layer 2": {"r²SCAN+rVV10": 1.06, "PBEsol": 1.01, "rev-vdW-DF2": 0.99, "RPBE": 0.93}, "layer 3": {"r²SCAN+rVV10": 0.37, "PBEsol": 0.43, "rev-vdW-DF2": 0.38, "RPBE": 0.36}}, "agreement_on_the_sign": {"layer 1": "all 4 methods agree", "layer 2": "all 4 methods agree", "layer 3": "all 4 methods agree"}, "first_layer's_change_of_the_surface_energy_J_per_m2": {"r²SCAN+rVV10": -1.97, "PBEsol": -1.77, "rev-vdW-DF2": -1.87, "RPBE": -1.95}, "first_layer's_binding_against_free_atoms_eV": {"r²SCAN+rVV10": 8.91, "PBEsol": 9.57, "rev-vdW-DF2": 8.98, "RPBE": 7.89}, "first_layer_buried_under_the_substrate's_top_layer_over_lying_on_it_eV": {"r²SCAN+rVV10": 0.53, "PBEsol": 0.47, "rev-vdW-DF2": 0.51, "RPBE": 0.58}, "free_atom's_unpaired_electrons": {"r²SCAN+rVV10": 3.0, "PBEsol": 3.0, "rev-vdW-DF2": 3.0, "RPBE": 3.0}, "bulk_metal_cohesive_energy_eV": {"r²SCAN+rVV10": 7.58, "PBEsol": 8.38, "rev-vdW-DF2": 7.71, "RPBE": 6.53}, "in_r²SCAN+rVV10": {"surface_cell_ang": [[3.294, 0.0], [0.0, 3.294]], "bulk_metal": "fcc, with a = 3.834 Å", "principal_strains_of_the_layers_percent": {"against its own fcc (100)": [21.5, 21.5], "against bcc (100) at the same volume per atom": [8.3, 8.3]}, "clean_slab": {"work_function_eV": 3.91}, "with 1 layer": {"neighbours_beneath_from_the_first_layer_up": ["4 Ta at 2.62 Å and 1 Ta at 2.96 Å, and straight above Ta at a depth of 2.96 Å"], "bader_charges_from_the_first_layer_up_e": [-1.19], "Hirshfeld_moments_from_the_first_layer_up_muB": [0.0], "top_layer's_d_band_centre_within_-10_to_8_eV_of_the_Fermi_level_eV": -2.05, "work_function_eV": 4.49, "atoms_ang": ["Ta 0.000 0.000 2.000", "Ta 1.647 1.647 3.647", "Ta 0.000 0.000 5.259", "Ta 1.647 1.647 6.950", "Ta 0.000 0.000 8.584", "Ta 1.647 1.647 10.225", "Ta 0.000 0.000 11.897", "Ta 1.647 1.647 13.540", "Ta 0.000 0.000 15.100", "Ta 1.647 1.647 16.854", "Ir 3.294 3.294 18.057"]}, "with 2 layers": {"neighbours_beneath_from_the_first_layer_up": ["4 Ta at 2.74 Å and 1 Ta at 3.13 Å, and straight above Ta at a depth of 3.13 Å", "1 Ta at 2.54 Å and 4 Ir at 2.58 Å, and straight above Ta at a depth of 2.54 Å"], "bader_charges_from_the_first_layer_up_e": [-0.71, -0.28], "Hirshfeld_moments_from_the_first_layer_up_muB": [0.0, 0.0], "top_layer's_d_band_centre_within_-10_to_8_eV_of_the_Fermi_level_eV": -2.03, "work_function_eV": 4.81, "atoms_ang": ["Ta 0.000 0.000 2.000", "Ta 1.647 1.647 3.647", "Ta 0.000 0.000 5.257", "Ta 1.647 1.647 6.950", "Ta 0.000 0.000 8.586", "Ta 1.647 1.647 10.226", "Ta 0.000 0.000 11.899", "Ta 1.647 1.647 13.532", "Ta 0.000 0.000 15.126", "Ta 1.647 1.647 16.818", "Ir 3.294 3.294 18.260", "Ir 4.941 4.941 19.362"]}, "with 3 layers": {"neighbours_beneath_from_the_first_layer_up": ["4 Ta at 2.67 Å and 1 Ta at 3.05 Å, and straight above Ta at a depth of 3.05 Å", "4 Ir at 2.84 Å and 1 Ta at 2.94 Å, and straight above Ta at a depth of 2.94 Å", "4 Ir at 2.53 Å and 1 Ir at 2.62 Å, and straight above Ir at a depth of 2.62 Å"], "bader_charges_from_the_first_layer_up_e": [-0.96, -0.11, -0.06], "Hirshfeld_moments_from_the_first_layer_up_muB": [0.02, 0.46, 0.58], "top_layer's_d_band_centre_within_-10_to_8_eV_of_the_Fermi_level_eV": -2.26, "work_function_eV": 4.59, "atoms_ang": ["Ta 0.000 0.000 2.000", "Ta 1.647 1.647 3.647", "Ta 0.000 0.000 5.257", "Ta 1.647 1.647 6.951", "Ta 0.000 0.000 8.585", "Ta 1.647 1.647 10.226", "Ta 0.000 0.000 11.895", "Ta 1.647 1.647 13.531", "Ta 0.000 0.000 15.129", "Ta 1.647 1.647 16.864", "Ir 3.294 3.294 18.178", "Ir 4.941 4.941 19.803", "Ir 6.588 6.588 20.799"]}, "with the buried layer": {"top_atoms_ang": ["Ta 1.647 1.647 13.493", "Ta 0.000 0.000 15.068", "Ir 1.647 1.647 16.740", "Ta 3.294 3.294 17.923"]}}, "run_times": ["r²SCAN+rVV10 relaxation of a bulk metal in the DFT code, 2 runs (1 atoms): 12 s each on 8 vCPUs (AMD EPYC).", "r²SCAN+rVV10 relaxation of a clean slab (10 atoms): 170 s on 16 vCPUs (AMD EPYC).", "r²SCAN+rVV10 relaxation of whole layers, with the search for lower states, in the DFT code, 4 runs (11 to 13 atoms): 294 to 1,274 s each on 8 vCPUs (AMD EPYC).", "r²SCAN+rVV10 relaxation of whole layers from a shifted start, with no symmetry, in the DFT code, 8 runs (11 to 13 atoms): 98 to 579 s each on 8 vCPUs (AMD EPYC).", "PBEsol relaxation of a bulk metal in the DFT code, 2 runs (1 atoms): 8 s each on 8 vCPUs (AMD EPYC).", "PBEsol relaxation of a clean slab (10 atoms): 13 s on 16 vCPUs (AMD EPYC).", "PBEsol relaxation of whole layers, with the search for lower states, in the DFT code, 4 runs (11 to 13 atoms): 103 to 242 s each on 8 vCPUs (AMD EPYC).", "PBEsol relaxation of whole layers from a shifted start, with no symmetry, in the DFT code, 4 runs (11 to 13 atoms): 60 to 70 s each on 8 vCPUs (AMD EPYC).", "rev-vdW-DF2 relaxation of a bulk metal in the DFT code, 2 runs (1 atoms): 7 to 11 s each on 8 vCPUs (AMD EPYC).", "rev-vdW-DF2 relaxation of a clean slab (10 atoms): 19 s on 16 vCPUs (AMD EPYC).", "rev-vdW-DF2 relaxation of whole layers, with the search for lower states, in the DFT code, 4 runs (11 to 13 atoms): 108 to 232 s each on 8 vCPUs (AMD EPYC).", "rev-vdW-DF2 relaxation of whole layers from a shifted start, with no symmetry, in the DFT code, 4 runs (11 to 13 atoms): 70 to 108 s each on 8 vCPUs (AMD EPYC).", "RPBE relaxation of a bulk metal in the DFT code, 2 runs (1 atoms): 9 s each on 8 vCPUs (AMD EPYC).", "RPBE relaxation of a clean slab (10 atoms): 15 s on 16 vCPUs (AMD EPYC).", "RPBE relaxation of whole layers, with the search for lower states, in the DFT code, 4 runs (11 to 13 atoms): 98 to 208 s each on 8 vCPUs (AMD EPYC).", "RPBE relaxation of whole layers from a shifted start, with no symmetry, in the DFT code, 4 runs (11 to 13 atoms): 68 to 184 s each on 8 vCPUs (AMD EPYC).", "r²SCAN+rVV10 single point of a clean slab, with the search for lower states, in the DFT code (10 atoms): 193 s on 16 vCPUs (AMD EPYC).", "r²SCAN+rVV10 states of a free atom in the DFT code (1 atoms): 242 s on 8 vCPUs (AMD EPYC).", "PBEsol single point of a clean slab, with the search for lower states, in the DFT code (10 atoms): 64 s on 16 vCPUs (AMD EPYC).", "PBEsol states of a free atom in the DFT code (1 atoms): 30 s on 8 vCPUs (AMD EPYC).", "rev-vdW-DF2 single point of a clean slab, with the search for lower states, in the DFT code (10 atoms): 68 s on 16 vCPUs (AMD EPYC).", "rev-vdW-DF2 states of a free atom in the DFT code (1 atoms): 164 s on 8 vCPUs (AMD EPYC).", "RPBE single point of a clean slab, with the search for lower states, in the DFT code (10 atoms): 77 s on 16 vCPUs (AMD EPYC).", "RPBE states of a free atom in the DFT code (1 atoms): 49 s on 8 vCPUs (AMD EPYC)."]}